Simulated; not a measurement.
{"series": "Adsorption of AlMe3 on H-ended Si", "what_changes": "the face", "about": "These values are gathered from the members' own records, and the series may have further members that aren't given here. A pair of members is compared in the methods that have both. The methods disagree on it if two put it in opposite orders, each by more than any stated margin, and it's otherwise too close to tell if one is within that margin. Signs are counted likewise. A percentage is null where the mean size is within the margin. Agreement between methods doesn't show that they're right.", "quantities": [{"quantity": "adsorption energy, in eV", "methods_and_checks": ["Plane-wave PAW DFT, with one adsorbate in a periodic slab's cell. A learned potential proposed the poses, r²SCAN+rVV10 relaxed the best, and the other functionals took its lowest structure, which they relaxed again on metals and left as it was elsewhere, so another form may be lower in them. Each value is for the lowest structure found in which the adsorbate stays whole, counted from the clean slab and the free adsorbate, and is negative for binding. A member that reacted in every start, or in effect in its lowest structure, is missing. Reactions weren't searched for and no barrier was calculated, so a member with no remark on a lower product may be only metastable too. Members can also differ in their cell, as each one's coverage shows, and unlike surfaces in their slab's thickness and in how fully they're ended."], "members": [{"member": "Si(100)-(2×1), with one H on each dimer atom", "note": "0.8 per nm²; Al partly bonded to the surface's H at 2.00 Å; counted from the monomer, though its vapour can be largely dimers; its class is unchecked against measurements", "r²SCAN+rVV10": -0.51, "rev-vdW-DF2": -0.49, "RPBE-D3": -0.44, "HSE06-D3": -0.64, "ωB97M-V": -0.58}, {"member": "Si(110), with one H on each top Si atom", "note": "0.8 per nm²; Al partly bonded to the surface's H at 2.15 Å; counted from the monomer, though its vapour can be largely dimers; its class is unchecked against measurements", "r²SCAN+rVV10": -0.45, "rev-vdW-DF2": -0.44, "RPBE-D3": -0.41, "HSE06-D3": -0.55, "ωB97M-V": -0.5}, {"member": "Si(111), with one H on each top Si atom", "note": "0.9 per nm²; Al partly bonded to the surface's H at 2.08 Å; counted from the monomer, though its vapour can be largely dimers; its class is unchecked against measurements", "r²SCAN+rVV10": -0.4, "rev-vdW-DF2": -0.42, "RPBE-D3": -0.41, "HSE06-D3": -0.55, "ωB97M-V": -0.45}], "agreement": {"margin": 0.05, "all methods": {"on_each_member's_sign": {"agree": 3, "disagree": 0}, "on_each_pair's_order": {"agree": 0, "disagree": 0, "too_close_to_tell": 3}}, "rev-vdW-DF2 against r²SCAN+rVV10": {"on_each_member's_sign": {"agree": 3, "disagree": 0}, "on_each_pair's_order": {"agree": 1, "disagree": 0, "too_close_to_tell": 2}, "mean_difference": 0.00333, "mean_absolute_difference_as_percent_of_the_mean_size": 3.7, "mean_absolute_difference_in_changes_between_members_as_percent_of_their_mean_size": 36.4}, "RPBE-D3 against r²SCAN+rVV10": {"on_each_member's_sign": {"agree": 3, "disagree": 0}, "on_each_pair's_order": {"agree": 0, "disagree": 0, "too_close_to_tell": 3}, "mean_difference": 0.0333, "mean_absolute_difference_as_percent_of_the_mean_size": 8.8, "mean_absolute_difference_in_changes_between_members_as_percent_of_their_mean_size": 72.7}, "HSE06-D3 against r²SCAN+rVV10": {"on_each_member's_sign": {"agree": 3, "disagree": 0}, "on_each_pair's_order": {"agree": 2, "disagree": 0, "too_close_to_tell": 1}, "mean_difference": -0.127, "mean_absolute_difference_as_percent_of_the_mean_size": 27.9, "mean_absolute_difference_in_changes_between_members_as_percent_of_their_mean_size": 45.5}, "ωB97M-V against r²SCAN+rVV10": {"on_each_member's_sign": {"agree": 3, "disagree": 0}, "on_each_pair's_order": {"agree": 2, "disagree": 0, "too_close_to_tell": 1}, "mean_difference": -0.0567, "mean_absolute_difference_as_percent_of_the_mean_size": 12.5, "mean_absolute_difference_in_changes_between_members_as_percent_of_their_mean_size": 18.2}}}]}